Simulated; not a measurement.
{"material": "I4/m Hf₅Te₄(100) on R-3 ZnTiO₃(10-14)", "family": "metals on semiconductors and insulators", "design": {"substrate": "ZnTiO3", "film": "Hf5Te4", "fit": 1}, "method": "One abrupt interface between two stoichiometric slabs in vacuum, at 0 K, with the film strained to the substrate. Indices are on the axes of each space group's standard setting. Each crystal was relaxed beforehand in r²SCAN+rVV10 in VASP. The learned potential PET-MAD ranked its faces and endings, and with D3 chose the arrangement, and but for magnetic metals and some other magnets set the film's thinning and inner displacements and each slab's far face, which DFT holds as they are. r²SCAN+rVV10 in our DFT code (PAW, 480 eV, dipole correction) relaxed up to 6 Å on each side of the interface, and the same atoms of each slab alone, for up to three pairs of endings. The values are those of the pair with the highest work of separation less the cost of its two cuts, which is the potential's less what the bare slabs gain in DFT. Band edges are those of the unstrained bulk crystals in HSE06, plus any spin–orbit shift from r²SCAN in VASP, lined up by the atoms' potentials in each slab's middle, and followed to the interface along any field there.", "check_against_measurements": {"summary": "The barriers were compared with published measurements on 249 pairs, whatever face was measured and with a pair's two barriers related by its measured gap, and were 0.45 eV off for electrons and 0.53 for holes (root mean square), with the largest misses on wide gaps. Their differences between two substrates under one metal beat predicting none, though for electrons only narrowly without the gaps of over 5 eV, but those between two metals on one substrate didn't: they were 0.44 eV off against 0.38, though 70% of those measured at 0.2 eV or more had the right sign. The works were compared with those of 62 pairs, mostly from liquid drops on ceramics or glass and then raised by 28% (the median by which the solid metals' calculated surface energies exceed their liquids' measured surface tensions), and were 0.76 J/m² too high on average, most of all on nitrides, SiC and diamond, and their differences were worse than predicting none (1.04 against 0.54 J/m²). The dipole is unchecked. Where two metals' barriers were calculated to differ by 0.65 eV or more, the measured difference was typically a third of that, so a ranking of metals is the calculation's, and may not hold in real contacts. The 25 electron barriers that were calculated at 0.6 eV or less, with 1.5 eV or more for holes, were 0.5 eV too low on average. About a fifth of the library was added after this comparison: most of its magnets, ordered alloys and semimetals, every crystal of over 24 atoms, and those with Pr, Nd or a noble gas. Eleven electron barriers with those metals, seven of them Cr's, were then 0.77 eV off, or 0.43 without Cr on BN, which was 2.2 eV too low. Three more were stopped unfinished.", "properties": {"electron barrier": {"bar": "missed, with an error in a change of substrate of 0.63 eV, against a bar of 0.40 and 1.31 for predicting no change", "least_change_taken_as_resolved": "0.65 eV"}, "hole barrier": {"bar": "missed, with an error in a change of substrate of 0.80 eV, against a bar of 0.40 and 1.71 for predicting no change", "least_change_taken_as_resolved": "0.8 eV"}}, "failed": {"a barrier's change between two metals on one substrate": "an error of 0.44 eV, against a bar of 0.40 and 0.38 for predicting no change", "work of separation": "an error in a change of 1.04 J/m², against a bar of 0.45 and 0.54 for predicting no change"}}, "known_limit": "Against measurements of liquid metals on crystals with a gap, this method's works of separation did worse than predicting no change. They are those of ideal, clean faces, and can be many times the measured ones, above all on diamond, SiC and nitrides. Our DFT code often warns that a k-mesh, which is shifted off Γ, lacks the crystal's symmetry. For 107 bulk crystals with that warning, the HSE06 gaps were within 0.1 eV of VASP's. Its effect on the slabs is untested.", "warnings": ["Nothing tests how far the two crystals would react in time, or whether this interface could be grown. Other faces, endings or oxygen contents can give very different values."], "caution": "Some of these results are doubtful; see the notes after them.", "substrate": {"formula": "ZnTiO3", "space_group": "R-3", "lattice_lengths_A": [5.069, 5.069, 13.822], "face": "(10-14)", "cells_in_the_ending": 1, "outer_planes_before_relaxing": "O, O₂ at 0.7 Å, ZnTi at 1.1 Å, ZnTi at 1.5 Å (the cut goes through a plane of O₂, and leaves it partly filled, with O)", "on_the_relaxed_bare_face": "each element's outermost atom lies at a depth of 0.0 Å for O, 1.0 Å for Ti and 1.1 Å for Zn", "hse06_gap_eV": 4.76, "r2scan_rvv10_gap_without_spin_orbit_coupling_eV": 3.45, "spin_orbit_coupling_included": true, "bare_ionisation_energy_eV": 8.35, "bare_electron_affinity_eV": 3.59}, "film": {"formula": "Hf5Te4", "space_group": "I4/m", "lattice_lengths_A": [10.664, 10.664, 3.773], "face": "(100)", "cells_in_the_ending": 1, "outer_planes_before_relaxing": "Te, Hf at 1.0 Å, Hf at 1.6 Å, Te at 2.5 Å", "on_the_relaxed_bare_face": "each element's outermost atom lies at a depth of 0.0 Å for Te and 1.2 Å for Hf", "note": "The lattice lengths are the unstrained crystal's, and the bare levels the strained film's.", "bare_work_function_eV": 3.41}, "fit": "2 cells of Hf₅Te₄(100) on 2 of ZnTiO₃(10-14), with [001] along [20-2-1], in 75.5 Å² and 194 atoms; the film is strained by −1.3% and −4.9% in the plane and +3.5% along its normal", "values": {"electron_barrier_eV": 0.59, "hole_barrier_eV": 4.17, "work_of_separation_J_per_m2": 0.8, "shortest_distance_across_A": 2.05, "interface_dipole_eV": -0.76}, "standard_errors": {}, "definitions": {"electron_barrier_eV": "The substrate's conduction edge less the Fermi level.", "hole_barrier_eV": "The Fermi level less the substrate's valence edge.", "work_of_separation_J_per_m2": "The energy to part the interface into two relaxed slabs, with the film still strained.", "shortest_distance_across_A": "The shortest distance between an atom of the substrate and one of the film.", "interface_dipole_eV": "How far joining raises the film's levels against the substrate's, from where a common vacuum level puts them."}, "search": ["the learned potential PET-MAD, with D3's dispersion, relaxed 32 placings, and has a work of separation of 0.92 J/m² for this one", "ZnTiO₃ ends, before relaxing and in one cell of its face, in O, O₂ at 0.7 Å, ZnTi at 1.1 Å, ZnTi at 1.5 Å (the cut goes through a plane of O₂, and leaves it partly filled, with O)", "Hf₅Te₄ ends, before relaxing and in one cell of its face, in Te, Hf at 1.0 Å, Hf at 1.6 Å, Te at 2.5 Å"], "other_endings": [], "bonding": "shortest distance across 2.05 Å (Hf–O, the film's atom first); contacts within 1.17 times their covalent radii and 0.7 Å of both atoms' shortest: Hf–O 5.3 per nm² at 2.05–2.35 Å, Te–Ti 4.0 per nm² at 2.88–3.31 Å", "structure": {"cell_A": [[0.0, 7.449, 0.0], [-10.139, 0.0, 0.0], [0.0, 0.0, 50.4]], "symbols": "O O O Ti Zn Zn Ti O O O O O O Ti Zn Zn Ti O O O O O O Ti Zn Zn Ti O O O O O O Ti Zn Zn Ti O O O O O O Ti Zn Zn Ti O O O O O O Ti Zn Zn Ti O O O O O O Ti Zn Zn Ti O O O O O O Ti Zn Zn Ti O O O O O O Ti Zn Zn Ti O O O O O O Ti Zn Zn Ti O O O O O O Ti Zn Zn Ti O O O O O O Ti Zn Zn Ti O O O O O O Ti Zn Zn Ti O O O O O O Ti Zn Zn Ti O O O Te Hf Hf Te Hf Te Hf Hf Te Te Hf Hf Te Hf Te Hf Hf Te Te Hf Hf Te Hf Te Hf Hf Te Te Hf Hf Te Hf Te Hf Hf Te Te Hf Hf Te Hf Te Hf Hf Te Te Hf Hf Te Hf Te Hf Hf Te", "substrate_atoms": 140, "positions_from_the_learned_potential_A": [[-1.58, 0.07, 6.86], [-0.71, 4.83, 7.54], [-4.32, 1.16, 7.54], [-5.32, 6.61, 7.81], [-5.19, 2.86, 8.01], [-2.48, 4.57, 8.4], [-2.69, 0.66, 8.16], [-3.49, 6.26, 8.36], [-1.97, 2.45, 8.55], [-1.08, 7.14, 9.35], [-4.1, 3.59, 9.52], [-3.29, 0.89, 10.22], [-1.72, 4.52, 10.33], [-2.57, 2.58, 10.52], [-2.56, 6.35, 10.64], [-5.11, 0.45, 10.9], [-5.09, 4.13, 11.02], [-0.88, 2.24, 11.24], [-4.37, 5.84, 11.31], [-3.54, 3.18, 12.03], [-1.55, 7.0, 12.23], [-0.7, 4.36, 12.95], [-4.22, 0.5, 12.98], [-5.07, 6.08, 13.26], [-5.07, 2.29, 13.33], [-2.53, 3.91, 13.65], [-2.53, 0.12, 13.72], [-3.39, 5.7, 14.0], [-1.83, 1.84, 14.03], [-0.98, 6.65, 14.75], [-4.09, 3.0, 14.94], [-3.23, 0.36, 15.66], [-1.68, 3.95, 15.69], [-2.53, 2.08, 15.97], [-2.53, 5.74, 16.05], [-5.07, 7.36, 16.36], [-5.07, 3.57, 16.44], [-0.85, 1.7, 16.71], [-4.37, 5.29, 16.75], [-3.52, 2.65, 17.46], [-1.55, 6.45, 17.66], [-0.7, 3.81, 18.38], [-4.22, 7.4, 18.41], [-5.07, 5.53, 18.69], [-5.07, 1.74, 18.76], [-2.53, 3.36, 19.08], [-2.53, 7.02, 19.15], [-3.39, 5.15, 19.43], [-1.83, 1.29, 19.46], [-1.0, 6.1, 20.21], [-4.08, 2.44, 20.41], [-3.25, 7.26, 21.14], [-1.67, 3.41, 21.16], [-2.54, 1.52, 21.37], [-2.51, 5.22, 21.45], [-5.08, 6.76, 21.71], [-5.05, 3.05, 21.89], [-0.83, 1.16, 22.12], [-4.3, 4.74, 22.26], [-3.51, 2.01, 22.93], [-1.55, 5.96, 23.13], [-0.68, 3.28, 23.79], [-4.16, 6.81, 24.24], [-4.91, 4.91, 24.21], [-5.09, 1.1, 24.02], [-2.46, 2.73, 24.42], [-2.36, 6.52, 24.67], [-3.39, 4.36, 24.94], [-1.78, 0.81, 24.97], [-1.16, 5.44, 25.67], [-6.65, 0.07, 6.86], [-5.78, 4.83, 7.54], [-9.39, 1.16, 7.54], [-0.25, 6.61, 7.81], [-0.13, 2.86, 8.01], [-7.55, 4.57, 8.4], [-7.76, 0.66, 8.16], [-8.56, 6.26, 8.36], [-7.04, 2.45, 8.55], [-6.15, 7.14, 9.35], [-9.17, 3.59, 9.52], [-8.35, 0.89, 10.22], [-6.78, 4.52, 10.33], [-7.64, 2.58, 10.52], [-7.63, 6.35, 10.64], [-0.04, 0.45, 10.9], [-0.02, 4.13, 11.02], [-5.95, 2.24, 11.24], [-9.44, 5.84, 11.31], [-8.61, 3.18, 12.03], [-6.62, 7.0, 12.23], [-5.77, 4.36, 12.95], [-9.29, 0.5, 12.98], [-10.14, 6.08, 13.26], [-10.14, 2.29, 13.33], [-7.6, 3.91, 13.65], [-7.6, 0.12, 13.72], [-8.46, 5.7, 14.0], [-6.9, 1.84, 14.03], [-6.05, 6.65, 14.75], [-9.16, 3.0, 14.94], [-8.3, 0.36, 15.66], [-6.75, 3.95, 15.69], [-7.6, 2.08, 15.97], [-7.6, 5.74, 16.05], [-10.14, 7.36, 16.36], [-10.14, 3.57, 16.44], [-5.92, 1.7, 16.71], [-9.44, 5.29, 16.75], [-8.59, 2.65, 17.46], [-6.62, 6.45, 17.66], [-5.77, 3.81, 18.38], [-9.29, 7.4, 18.41], [-10.14, 5.53, 18.69], [-10.14, 1.74, 18.76], [-7.6, 3.36, 19.08], [-7.6, 7.02, 19.15], [-8.46, 5.15, 19.43], [-6.9, 1.29, 19.46], [-6.08, 6.07, 20.18], [-9.14, 2.45, 20.41], [-8.29, 7.28, 21.12], [-6.73, 3.4, 21.18], [-7.59, 1.54, 21.4], [-7.6, 5.2, 21.43], [-10.11, 6.83, 21.71], [-10.14, 3.04, 21.86], [-5.9, 1.11, 22.14], [-9.42, 4.75, 22.2], [-8.53, 2.11, 22.99], [-6.52, 5.92, 23.02], [-5.67, 3.17, 23.84], [-9.22, 6.88, 23.79], [-10.13, 5.03, 24.07], [-0.0, 1.17, 24.03], [-7.48, 2.86, 24.56], [-7.46, 6.46, 24.45], [-8.39, 4.72, 24.84], [-6.7, 0.65, 25.16], [-6.12, 5.38, 25.61], [-8.25, 6.71, 43.54], [-10.06, 4.85, 42.29], [-7.0, 4.85, 41.71], [-1.74, 2.99, 41.04], [-8.83, 2.99, 40.39], [-5.75, 6.71, 39.91], [-0.71, 4.85, 39.05], [-7.42, 4.85, 38.37], [-3.28, 4.86, 37.95], [-9.4, 2.98, 37.39], [-5.22, 2.99, 36.99], [-1.86, 3.0, 36.31], [-6.83, 4.85, 35.47], [-3.81, 4.85, 34.92], [-0.79, 4.86, 34.37], [-5.76, 2.99, 33.52], [-2.4, 3.0, 32.85], [-8.36, 6.73, 32.45], [-4.35, 4.86, 31.89], [-0.19, 4.83, 31.48], [-6.93, 4.88, 30.76], [-1.88, 3.06, 29.88], [-8.92, 3.02, 29.39], [-5.93, 6.75, 28.69], [-0.78, 5.03, 27.89], [-7.48, 4.61, 26.94], [-9.78, 2.82, 26.55], [-8.25, 2.99, 43.54], [-10.06, 1.13, 42.29], [-7.0, 1.13, 41.71], [-1.74, 6.71, 41.04], [-8.83, 6.71, 40.39], [-5.75, 2.99, 39.91], [-0.71, 1.12, 39.05], [-7.42, 1.12, 38.37], [-3.28, 1.13, 37.95], [-9.4, 6.71, 37.39], [-5.22, 6.71, 36.99], [-1.86, 6.72, 36.31], [-6.83, 1.13, 35.47], [-3.81, 1.13, 34.92], [-0.79, 1.13, 34.37], [-5.76, 6.71, 33.52], [-2.4, 6.72, 32.85], [-8.36, 3.0, 32.45], [-4.34, 1.13, 31.87], [-0.2, 1.16, 31.42], [-6.92, 1.14, 30.76], [-1.9, 6.64, 30.02], [-8.89, 6.69, 29.51], [-5.8, 3.05, 28.83], [-0.72, 1.01, 28.3], [-7.28, 1.38, 27.06], [-9.21, 6.89, 26.73]], "relaxed_positions_A": [[-1.58, 0.07, 6.86], [-0.71, 4.83, 7.54], [-4.32, 1.16, 7.54], [-5.32, 6.61, 7.81], [-5.19, 2.86, 8.01], [-2.48, 4.57, 8.4], [-2.69, 0.66, 8.16], [-3.49, 6.26, 8.36], [-1.97, 2.45, 8.55], [-1.08, 7.14, 9.35], [-4.1, 3.59, 9.52], [-3.29, 0.89, 10.22], [-1.72, 4.52, 10.33], [-2.57, 2.58, 10.52], [-2.56, 6.35, 10.64], [-5.11, 0.45, 10.9], [-5.09, 4.13, 11.02], [-0.88, 2.24, 11.24], [-4.37, 5.84, 11.31], [-3.54, 3.18, 12.03], [-1.55, 7.0, 12.23], [-0.7, 4.36, 12.95], [-4.22, 0.5, 12.98], [-5.07, 6.08, 13.26], [-5.07, 2.29, 13.33], [-2.53, 3.91, 13.65], [-2.53, 0.12, 13.72], [-3.39, 5.7, 14.0], [-1.83, 1.84, 14.03], [-0.98, 6.65, 14.75], [-4.09, 3.0, 14.94], [-3.23, 0.36, 15.66], [-1.68, 3.95, 15.69], [-2.53, 2.08, 15.97], [-2.53, 5.74, 16.05], [-5.07, 7.36, 16.36], [-5.07, 3.57, 16.44], [-0.85, 1.7, 16.71], [-4.37, 5.29, 16.75], [-3.52, 2.65, 17.46], [-1.55, 6.45, 17.66], [-0.7, 3.81, 18.38], [-4.22, 7.4, 18.41], [-5.07, 5.53, 18.69], [-5.07, 1.74, 18.76], [-2.53, 3.36, 19.08], [-2.53, 7.02, 19.15], [-3.39, 5.15, 19.43], [-1.83, 1.29, 19.46], [-0.98, 6.1, 20.18], [-4.07, 2.45, 20.38], [-3.24, 7.25, 21.11], [-1.67, 3.41, 21.14], [-2.54, 1.52, 21.39], [-2.51, 5.2, 21.48], [-5.07, 6.75, 21.73], [-5.06, 3.06, 21.87], [-0.84, 1.15, 22.11], [-4.32, 4.75, 22.2], [-3.52, 2.03, 22.9], [-1.54, 5.93, 23.12], [-0.69, 3.26, 23.79], [-4.2, 6.81, 24.12], [-4.95, 4.94, 24.21], [-5.11, 1.12, 24.01], [-2.48, 2.73, 24.46], [-2.41, 6.5, 24.63], [-3.4, 4.39, 24.89], [-1.86, 0.8, 24.91], [-1.24, 5.47, 25.68], [-6.65, 0.07, 6.86], [-5.78, 4.83, 7.54], [-9.39, 1.16, 7.54], [-0.25, 6.61, 7.81], [-0.13, 2.86, 8.01], [-7.55, 4.57, 8.4], [-7.76, 0.66, 8.16], [-8.56, 6.26, 8.36], [-7.04, 2.45, 8.55], [-6.15, 7.14, 9.35], [-9.17, 3.59, 9.52], [-8.35, 0.89, 10.22], [-6.78, 4.52, 10.33], [-7.64, 2.58, 10.52], [-7.63, 6.35, 10.64], [-0.04, 0.45, 10.9], [-0.02, 4.13, 11.02], [-5.95, 2.24, 11.24], [-9.44, 5.84, 11.31], [-8.61, 3.18, 12.03], [-6.62, 7.0, 12.23], [-5.77, 4.36, 12.95], [-9.29, 0.5, 12.98], [-10.14, 6.08, 13.26], [-10.14, 2.29, 13.33], [-7.6, 3.91, 13.65], [-7.6, 0.12, 13.72], [-8.46, 5.7, 14.0], [-6.9, 1.84, 14.03], [-6.05, 6.65, 14.75], [-9.16, 3.0, 14.94], [-8.3, 0.36, 15.66], [-6.75, 3.95, 15.69], [-7.6, 2.08, 15.97], [-7.6, 5.74, 16.05], [-10.14, 7.36, 16.36], [-10.14, 3.57, 16.44], [-5.92, 1.7, 16.71], [-9.44, 5.29, 16.75], [-8.59, 2.65, 17.46], [-6.62, 6.45, 17.66], [-5.77, 3.81, 18.38], [-9.29, 7.4, 18.41], [-10.14, 5.53, 18.69], [-10.14, 1.74, 18.76], [-7.6, 3.36, 19.08], [-7.6, 7.02, 19.15], [-8.46, 5.15, 19.43], [-6.9, 1.29, 19.46], [-6.06, 6.08, 20.16], [-9.15, 2.45, 20.39], [-8.29, 7.27, 21.09], [-6.74, 3.4, 21.14], [-7.61, 1.53, 21.42], [-7.61, 5.18, 21.48], [-10.11, 6.81, 21.77], [-10.13, 3.05, 21.87], [-5.91, 1.11, 22.12], [-9.44, 4.75, 22.2], [-8.53, 2.11, 22.96], [-6.54, 5.92, 23.03], [-5.68, 3.17, 23.8], [-9.26, 6.89, 23.76], [-10.16, 5.01, 24.17], [-0.05, 1.17, 24.06], [-7.47, 2.86, 24.58], [-7.52, 6.48, 24.47], [-8.37, 4.71, 24.79], [-6.7, 0.65, 25.15], [-6.11, 5.36, 25.61], [-8.27, 6.7, 43.59], [-10.08, 4.84, 42.34], [-7.03, 4.84, 41.75], [-1.77, 2.98, 41.09], [-8.85, 2.98, 40.43], [-5.78, 6.7, 39.95], [-0.73, 4.84, 39.1], [-7.45, 4.84, 38.42], [-3.31, 4.85, 38.0], [-9.42, 2.98, 37.43], [-5.24, 2.98, 37.03], [-1.88, 2.99, 36.36], [-6.85, 4.84, 35.52], [-3.83, 4.85, 34.97], [-0.81, 4.85, 34.42], [-5.79, 2.98, 33.57], [-2.43, 2.99, 32.9], [-8.39, 6.72, 32.5], [-4.37, 4.85, 31.93], [-0.21, 4.81, 31.55], [-6.94, 4.88, 30.82], [-1.86, 3.05, 29.94], [-8.95, 3.04, 29.43], [-5.93, 6.74, 28.69], [-0.81, 5.04, 27.95], [-7.5, 4.61, 26.92], [-9.81, 2.81, 26.62], [-8.27, 2.98, 43.59], [-10.08, 1.12, 42.34], [-7.03, 1.12, 41.75], [-1.77, 6.7, 41.09], [-8.85, 6.7, 40.43], [-5.78, 2.98, 39.95], [-0.73, 1.11, 39.1], [-7.45, 1.12, 38.42], [-3.31, 1.12, 38.0], [-9.42, 6.7, 37.43], [-5.24, 6.7, 37.03], [-1.88, 6.71, 36.36], [-6.85, 1.12, 35.52], [-3.83, 1.12, 34.97], [-0.81, 1.13, 34.42], [-5.79, 6.7, 33.57], [-2.43, 6.71, 32.9], [-8.39, 2.99, 32.5], [-4.37, 1.12, 31.9], [-0.22, 1.16, 31.49], [-6.94, 1.12, 30.79], [-1.9, 6.63, 30.1], [-8.88, 6.65, 29.53], [-5.87, 3.04, 28.81], [-0.71, 0.97, 28.37], [-7.31, 1.38, 27.03], [-9.24, 6.89, 26.73]], "largest_force_eV_per_A": 0.074}, "notes_on_the_results": {"warnings": ["ZnTiO₃'s bare levels, and so the dipole, are those of its partly filled plane, and may be far from a real surface's. So may the line-up, where the crystals hardly bond."]}, "run_times": ["structure search with the learned potential PET-MAD and D3 (194 atoms): 497 s on 16 vCPUs (AMD EPYC).", "r²SCAN+rVV10 potentials and edges of a bulk crystal in our DFT code (10 atoms): 10 s on 16 vCPUs (AMD EPYC).", "HSE06 band edges of a bulk crystal in our DFT code (10 atoms): 10 s on 16 vCPUs (AMD EPYC).", "r²SCAN+rVV10 relaxation of a slab in our DFT code, 3 runs (54 to 194 atoms): 100 to 1,488 s each on 16 vCPUs (Intel Xeon).", "r²SCAN+rVV10 single point of a slab in our DFT code (194 atoms): 377 s on 60 vCPUs (Intel Xeon).", "r²SCAN+rVV10 single point of a slab in our DFT code, 2 runs (54 to 140 atoms): 117 to 341 s each on 16 vCPUs (Intel Xeon)."]}